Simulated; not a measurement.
{"material": "Pcca BiGaO₃(010) on P-3m1 GeSb₄Te₇(0001)", "family": "junctions of semiconductors and insulators", "design": {"substrate": "GeSb4Te7", "film": "BiGaO3", "fit": 1}, "method": "Our DFT code. r²SCAN+rVV10 with PAW at 480 eV and a dipole correction, on two stoichiometric slabs that meet at one interface, in vacuum. A metal's slab is about 12 Å thick, and another's about 18 to 22 Å, or less in the densest crystals. The learned potential PET-MAD, with D3, thins the strained film, relaxes each slab's far face, and searches the placings of a few stored endings. It moves a magnetic metal, and some other magnets, only as a whole, and those thin as a usual metal does. For up to three pairs of endings, DFT then relaxes up to 6 Å on each side of the interface, with the rest of the film rigid, and the same atoms of each slab alone. The values are those of the pair with the highest work of separation less the cost of its two cuts, which is the potential's less what the bare slabs gain in DFT. Band edges are the unstrained bulk crystals' in HSE06, plus spin–orbit shifts from r²SCAN in VASP where an element is as heavy as Cu (in a magnet, only with Se, Br, Te or I). They are lined up by the atoms' potentials in each slab's middle, and followed to the interface along any field there. Where a metal's carriers enter r²SCAN's own bands, they are read just behind the relaxed atoms. The crystals were relaxed once beforehand in VASP's r²SCAN+rVV10, and PET-MAD ranked their faces.", "check_against_measurements": {"summary": "The valence offsets were compared with published measurements on 103 pairs, whatever face was measured, and the conduction offsets on 40, many of them derived from measured gaps. They were 0.91 and 0.93 eV off (root mean square). Half of the valence offsets were within 0.38 eV, but 19 missed by over 1 eV, and the worst by 3.9 eV. Sorted afterwards, those with a face that is said to be made neutral by a partly filled plane, or with a warning of a field, did no better than predicting no change, and those with a gap of over 6 eV were about 1.2 eV off. The work and the dipole are unchecked. About a fifth of the library was added after this comparison: most of its magnets, ordered alloys and semimetals, every crystal of over 24 atoms, and those with Pr, Nd or a noble gas.", "properties": {"valence offset": {"bar": "missed, with a mean error in a change of 0.92 eV, against a bar of 0.35 and 1.76 for predicting no change", "least_change_taken_as_resolved": "0.95 eV"}, "conduction offset": {"bar": "missed, with a mean error in a change of 0.70 eV, against a bar of 0.35 and 1.42 for predicting no change", "least_change_taken_as_resolved": "0.95 eV"}}}, "no_result": "The band edges of bulk GeSb₄Te₇ couldn't be calculated, so no DFT was run on the interface. The electrons did not reach self-consistency.", "run_times": ["structure search with the learned potential PET-MAD and D3 (244 atoms): 504 s on 16 vCPUs (AMD EPYC).", "r²SCAN+rVV10 potentials and edges of a bulk crystal in our DFT code, 2 runs (12 to 20 atoms): 7 to 17 s each on 16 vCPUs (AMD EPYC).", "HSE06 band edges of a bulk crystal in our DFT code (12 atoms): 36 s on 16 vCPUs (AMD EPYC).", "HSE06 band edges of a bulk crystal in our DFT code (20 atoms): 26 s on 60 vCPUs (AMD EPYC)."]}